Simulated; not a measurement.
{"subject": "a clean grain boundary", "material": "TaN (WC type)", "boundary": "(33-62) twin boundary", "method": "Plane-wave PAW DFT in our DFT code, at 0 K, without vibrations or spin–orbit coupling. The cell is a periodic bicrystal of 108 atoms, with two equivalent boundaries about 13 Å apart. r²SCAN relaxed its atoms (to 0.01 eV/Å, from a shaken start in place of the program's test for saddles) and its third vector, with the other two held at r²SCAN's bulk lattice. The boundary's energy is the bicrystal's excess over the perfect crystal, on the same k-points in the plane. The work of separation is the energy to part one boundary into two faces in 2 times its repeat, so it has no plastic work and no larger reconstruction. The faces are as the cut leaves them, and may keep part of the boundary. They may also be rough, or rebuild within that repeat as they relax. r²SCAN relaxed the faces on a coarser mesh, and their energy is on one as fine as the bicrystal's. Wherever its k-points in the plane aren't the bicrystal's, the work counts from a further single point of the bicrystal on them. The values in PBEsol and RPBE are single points on r²SCAN's structures, scaled evenly to each method's own bulk volume. The bicrystal's mesh has 80 k-points, a Gaussian smearing of 0.15 eV is extrapolated to none, and the smooth cutoff's middle is 510 eV in r²SCAN, 480 eV in PBEsol and 480 eV in RPBE. The search for lower electronic states was on for these energies.", "search": "Potentials only proposed the structures. 3,140 trials, many with annealing, varied the grains' slide and the boundary's number of atoms, in repeats of up to 2 coincidence cells, at the crystal's own composition. Most ran on the learned potential NEP89, and the learned potential PET-MAD ranked the best. The first two searches, which were independent, ended on the same energy. r²SCAN relaxed 4 candidates, and this is the lowest that ended soundly, or the simplest within 0.003 J/m² plus 0.7% of it. The cut is the weaker in r²SCAN of the two weakest that the potential found in 743 trials, in the boundary's own repeat and a larger one. It tried flat and wavy cuts, and others from annealing which side each atom goes to, on a fitted count of broken bonds.", "lab_check": "Our energies of conducting compounds' boundaries have no lab check, as we found no usable measurement.", "our_tests": "These are of samples from all our crystals. Of 62 boundaries searched again, about three times as long and from other seeds, 4 fell by 3 to 5% in energy and no other by over 1%. In 30, grains 1.7 times as thick changed the energy by 1.3% on average (at most 6.5%), and the excess volume by 0.03 Å (10% of its mean). Relaxing 13 again, with no symmetry and the program's own tolerances and test for saddles, left 12 within 0.5%, while one grain of the other transformed. On six, VASP's r²SCAN was within 3% of our DFT code's in the work of separation, and in the energy within 4%, or 0.003 J/m² for a twin of 0.02.", "doubts": ["Its work of separation is an upper bound, as a larger repeat or a further search may find a weaker cut."], "geometry": {"relation": "The upper grain is the lower one turned by 180° about the boundary's normal.", "disorientation_deg": 70, "lower_grain's_directions": {"x": "[1-100]", "y": "[11-2-9]"}, "r²SCAN_lattice_constants_A": [2.937, 2.937, 2.885], "in_series": ["twins by 180° on planes through [1-100], at 143° (twice the plane's angle to (0001))", "twins by 180° about the boundary's normal"]}, "boundary_energy_J_m2": {"r²SCAN": 2.884, "PBEsol": 2.898, "RPBE": 2.423}, "work_of_separation_J_m2": {"r²SCAN": 4.07, "PBEsol": 4.28, "RPBE": 3.37}, "agreement": "The methods agree on the sign of the boundary's energy, and span 16% of r²SCAN's value. The methods agree on the sign of the work of separation, and span 22% of r²SCAN's value.", "r²SCAN_plain_faces": {"about": "r²SCAN relaxed the perfect crystal's slab, 14 Å thick or more and in its smallest repeat, at the flat cut on this plane that the potential found weakest. Where the grains' planes differ, it's the mean of their two slabs. The work to those faces is the work of that cleaving less the boundary's energy.", "work_of_cleaving_the_perfect_crystal_J_m2": 6.87, "work_of_separation_to_those_faces_J_m2": 3.99}, "r²SCAN_form": {"about": "A bond joins unlike atoms within 2.78 Å, so any between like atoms go uncounted. An atom is disturbed if its nearest shells, of twelve or more atoms, lie, as a root mean square, over a tenth of the shortest bond from their places in either grain. A hole's radius is the distance from its middle to the nearest nucleus. Counts are for one boundary.", "excess_volume_A3_per_A2": 0.61, "repeat_in_coincidence_cells": 1, "repeat's_area_A2": 46.5, "the_boundary's_plane_is": "no mirror or glide plane", "disturbed_atoms_per_nm2": 58.1, "net_bonds_missing_per_nm2": 21.5, "bonds_cut_in_separation_per_nm2": 16.1, "shortest_distances_A": {"bicrystal": {"N–N": 2.75, "N–Ta": 1.97, "Ta–Ta": 2.8}, "bulk": {"N–N": 2.88, "N–Ta": 2.23, "Ta–Ta": 2.88}}, "roomiest_hole's_radius_A": {"bicrystal": 2.14, "bulk": 1.84}}, "r²SCAN_sites": {"about": "The 12 most disturbed of the boundary's unlike sites, and then the bulk's.", "columns": ["element", "height_over_the_boundary_A", "in_each_repeat", "bonds", "shortest_bond_A", "mean_bond_A", "voronoi_volume_A3", "bader_charge_e", "moment_muB"], "rows": [["Ta", 0.9, 1, 4, 1.97, 2.07, 13.4, 2.01, 0.02], ["N", 0.86, 1, 5, 2.05, 2.18, 12.5, -1.74, 0.0], ["N", -1.18, 1, 5, 2.07, 2.2, 12.5, -1.65, 0.0], ["Ta", -0.29, 1, 4, 2.07, 2.16, 13.9, 1.39, 0.02], ["N", -1.78, 1, 5, 2.03, 2.12, 10.7, -1.7, 0.0], ["N", 1.44, 1, 5, 2.09, 2.15, 11.2, -1.75, 0.02], ["N", -0.87, 1, 5, 1.97, 2.13, 11.0, -1.69, 0.01], ["Ta", -1.92, 1, 6, 2.17, 2.33, 12.5, 1.65, 0.01], ["Ta", -0.16, 1, 4, 2.03, 2.18, 13.8, 1.48, 0.01], ["Ta", -1.14, 1, 5, 2.14, 2.23, 12.5, 1.4, 0.0], ["N", 0.39, 1, 5, 2.07, 2.29, 13.1, -1.61, 0.01], ["Ta", 0.85, 1, 5, 2.16, 2.26, 12.6, 1.36, 0.06], ["Ta", "bulk", null, 6, 2.23, 2.23, 10.8, 1.66, 0.0], ["N", "bulk", null, 6, 2.23, 2.23, 10.8, -1.66, 0.0]]}, "r²SCAN_other_forms": [{"repeat_in_coincidence_cells": 1, "boundary_energy_J_m2": 2.913, "excess_volume_A3_per_A2": 0.77}, {"repeat_in_coincidence_cells": 2, "boundary_energy_J_m2": 2.942, "excess_volume_A3_per_A2": 0.73}], "r²SCAN_structure": {"about": "The relaxed bicrystal, in Cartesian Å. One boundary lies at z = 13.12, and the other at about 0.", "cell": [[5.086, 0.0, 0.0], [0.0, 9.139, 0.0], [0.0, 0.0, 26.242]], "atoms": ["N 4.95 6.40 0.39", "Ta 1.41 4.85 0.85", "N 2.36 0.26 0.86", "Ta 0.92 1.71 0.90", "Ta 4.00 8.14 1.34", "N 4.89 3.53 1.44", "N 2.35 6.71 1.72", "Ta 4.03 5.38 2.18", "N 4.87 0.75 2.33", "Ta 1.50 8.60 2.71", "N 2.37 4.09 2.73", "Ta 3.99 2.64 3.14", "N 4.89 7.22 3.16", "Ta 1.51 5.85 3.59", "N 2.38 1.25 3.69", "N 4.89 4.45 4.06", "Ta 4.04 9.06 4.11", "Ta 1.51 3.11 4.51", "N 2.35 7.69 4.55", "N 4.90 1.77 4.99", "Ta 4.05 6.32 5.00", "N 2.34 4.95 5.46", "Ta 1.51 0.40 5.49", "Ta 4.05 3.59 5.91", "N 4.90 8.16 5.95", "Ta 1.50 6.80 6.39", "N 2.35 2.23 6.40", "N 4.90 5.43 6.84", "Ta 4.05 0.87 6.89", "Ta 1.50 4.06 7.31", "N 2.35 8.64 7.34", "Ta 4.05 7.27 7.78", "N 4.90 2.70 7.79", "N 2.35 5.91 8.23", "Ta 1.50 1.34 8.29", "Ta 4.06 4.53 8.67", "N 4.89 9.12 8.72", "Ta 1.51 7.75 9.18", "N 2.35 3.16 9.21", "N 4.90 6.38 9.60", "Ta 4.04 1.84 9.70", "Ta 1.51 4.99 10.08", "N 2.33 0.46 10.13", "N 4.92 3.71 10.46", "Ta 4.03 8.22 10.58", "N 2.36 6.85 11.06", "Ta 1.46 2.33 11.20", "N 4.96 0.85 11.34", "Ta 4.03 5.43 11.38", "N 2.40 4.17 11.94", "Ta 1.45 8.69 11.98", "N 4.99 7.22 12.25", "Ta 1.35 5.73 12.83", "Ta 3.83 1.31 12.96", "N 0.14 2.74 13.51", "Ta 3.68 4.29 13.97", "N 2.72 8.87 13.98", "Ta 4.17 7.43 14.03", "Ta 1.09 1.00 14.46", "N 0.20 5.61 14.57", "N 2.74 2.43 14.84", "Ta 1.06 3.76 15.30", "N 0.21 8.39 15.45", "Ta 3.58 0.54 15.83", "N 2.71 5.05 15.85", "Ta 1.09 6.50 16.26", "N 0.19 1.92 16.28", "Ta 3.57 3.29 16.71", "N 2.71 7.89 16.81", "N 0.20 4.68 17.18", "Ta 1.04 0.08 17.23", "Ta 3.57 6.03 17.63", "N 2.73 1.45 17.67", "N 0.19 7.37 18.11", "Ta 1.04 2.82 18.12", "N 2.74 4.19 18.58", "Ta 3.57 8.74 18.61", "Ta 1.04 5.55 19.03", "N 0.19 0.98 19.07", "Ta 3.58 2.34 19.51", "N 2.74 6.91 19.52", "N 0.19 3.70 19.96", "Ta 1.04 8.27 20.01", "Ta 3.58 5.08 20.43", "N 2.74 0.50 20.46", "Ta 1.04 1.87 20.90", "N 0.19 6.44 20.91", "N 2.74 3.23 21.35", "Ta 3.58 7.79 21.41", "Ta 1.03 4.61 21.79", "N 0.20 0.02 21.84", "Ta 3.58 1.39 22.30", "N 2.74 5.98 22.33", "N 0.18 2.76 22.72", "Ta 1.04 7.30 22.82", "Ta 3.58 4.15 23.20", "N 2.76 8.68 23.25", "N 0.17 5.43 23.58", "Ta 1.05 0.92 23.70", "N 2.72 2.29 24.18", "Ta 3.63 6.81 24.32", "N 0.12 8.29 24.46", "Ta 1.05 3.71 24.51", "N 2.69 4.96 25.06", "Ta 3.64 0.45 25.10", "N 0.09 1.92 25.37", "Ta 3.74 3.41 25.95", "Ta 1.26 7.82 26.08"]}, "notes_on_the_results": {"doubts": ["In r²SCAN the bicrystal is spin-polarised.", "In r²SCAN, PBEsol and RPBE the cleaved cell is spin-polarised."]}, "run_times": ["search for the boundary's low forms, on the learned potential NEP89 (in LAMMPS) and the learned potential PET-MAD, 4 runs: 1,198 to 1,671 s each on 16 vCPUs (AMD EPYC, Intel Xeon).", "r²SCAN relaxation of the bulk, in our DFT code (2 atoms): 33 s on 16 vCPUs (AMD EPYC).", "r²SCAN relaxation of one form of the boundary, with single points of it and of the perfect crystal, in our DFT code, 3 runs (104 to 112 atoms): 1,652 to 2,589 s each on 16 vCPUs (AMD EPYC 9755, Intel Xeon).", "r²SCAN relaxation of one form of the boundary, with single points of it and of the perfect crystal, in our DFT code (208 atoms): 3,529 s on 32 vCPUs (Intel Xeon).", "r²SCAN single points of the bicrystal and the perfect crystal, in our DFT code (108 atoms): 3,959 s on 32 vCPUs (Intel Xeon).", "search for the weakest cut, on the learned potential PET-MAD, 2 runs (108 to 216 atoms): 136 to 188 s each on 16 vCPUs (AMD EPYC, Intel Xeon).", "r²SCAN relaxation and single point of the cleaved cell, in our DFT code, in which at least one calculation stopped for want of memory, 2 runs (108 atoms): 11,662 to 12,622 s each on 32 vCPUs (AMD EPYC 9755, Intel Xeon).", "r²SCAN relaxation and single point of the cleaved cell, in our DFT code, 5 runs (62 to 216 atoms): 204 to 2,144 s each on one H100.", "search for the weakest cut, by annealing on broken bonds and then on the learned potential PET-MAD, 2 runs (108 to 216 atoms): 210 to 503 s each on 16 vCPUs (AMD EPYC).", "r²SCAN single point of the bicrystal, on the k-points of its wider cleaved cell, in our DFT code (108 atoms): 106 s on one H100.", "PBEsol relaxation of the bulk, in our DFT code (2 atoms): 27 s on 16 vCPUs (AMD EPYC).", "PBEsol single points of the bicrystal and the perfect crystal, in our DFT code (108 atoms): 46 s on one H100.", "PBEsol single point of the cleaved cell, in our DFT code (216 atoms): 342 s on one H100.", "PBEsol single point of the bicrystal, on the k-points of its wider cleaved cell, in our DFT code (108 atoms): 43 s on one H100.", "RPBE relaxation of the bulk, in our DFT code (2 atoms): 26 s on 16 vCPUs (AMD EPYC).", "RPBE single points of the bicrystal and the perfect crystal, in our DFT code (108 atoms): 88 s on one H100.", "RPBE single point of the cleaved cell, in our DFT code (216 atoms): 438 s on one H100.", "RPBE single point of the bicrystal, on the k-points of its wider cleaved cell, in our DFT code (108 atoms): 57 s on one H100.", "r²SCAN single points of the bicrystal and the perfect crystal, in our DFT code, 2 runs (112 to 208 atoms): 212 to 630 s each on one H100.", "search for the perfect crystal's weakest flat cut, on the learned potential PET-MAD (62 atoms): 48 s on 8 vCPUs (AMD EPYC)."]}